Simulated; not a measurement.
{"reaction": "Rh(EtCp)(chd) + HI → Rh(chd)I + EtCpH", "what": "Protolysis in the gas: the I of HI takes the place of EtCp on Rh, and that leaves with its H.", "abbreviations": {"EtCpH": "1-ethylcyclopentadiene, C7H10", "EtCp": "ethylcyclopentadienyl, C7H9", "chd": "1,3-cyclohexadiene, C6H8"}, "about": "One reaction of two uncharged molecules in the gas. The first is a precursor for atomic layer or chemical vapour deposition, a fragment of one or the product of its earlier exchanges, and the other a co-reactant, etchant, by-product or radical that it may meet. Such reactions run where doses overlap, and are only analogues of those on a surface. The reaction was listed by rule, so the same pair may react faster in another way, and its molecules may never have been made. Each is taken as a monomer, though some, such as BH3 and many of Al's, dimerise. Formulas show which atoms are joined, and no multiple bonds.", "method": {"program": "PySCF 2.15.1, in Gaussian basis sets with density fitting. Elements beyond Kr have scalar-relativistic core potentials, and lighter ones no relativity.", "search": "The learned potential OrbMol-v2 searched each molecule's shapes, conformers and spins. It sought the path from random guesses with the bonds half made, and by drawing the free molecules together, and followed each saddle down on both sides. Isomers of one complex are taken to interconvert freely.", "structures": "The lowest few forms of each molecule and the lowest path's saddles were relaxed in ωB97X-D3(BJ), in def2-TZVP with def2-SVP on C and H. So were that path's intermediates, and the reactants' complex and the deepest one where the potential binds them by over 34 kJ/mol, in one whole spin. That functional also gave the harmonic vibrations (by finite differences), the dipoles, the Mayer bond orders and the Hirshfeld charges, whose free atoms are spherical, spin-restricted Hartree–Fock ones.", "energies": "Single points on those structures in def2-TZVPD, with no counterpoise correction. ωB97M-V is the main method, and each molecule has the spin that is lowest in it. Open shells are unrestricted, and so is a singlet saddle, pair's complex or molecule with a partly filled d shell, where ωB97X-D3(BJ) finds that lower. Those states were tested for stability only in that functional, from which the others start. The d⁰ molecules of Cr, Ru and Os were tested too, unless a doubt says otherwise, but are taken as open shells only where all four functionals prefer that by 8 kJ/mol or more, since exact exchange favours it. Other singlet molecules are restricted and untested. r²SCAN has no exact exchange, and usually puts barriers too low. Spin–orbit coupling is left out, but for the levels of free O, OH and halogen atoms, which are from separate first-order PBE0 runs in our DFT code.", "thermal_terms": "Ideal gases at 1 bar, of rigid rotors with unscaled harmonic vibrations, each in one conformer. The entropy of modes under about 100 cm⁻¹ is damped by Grimme's formula. All the methods share these terms.", "rates": "Transition-state theory from the free reactants over each saddle, with Eckart's tunnelling. That is in series with their meeting, as hard spheres 5 Å across, and with the products' parting, by detailed balance with such a meeting (or for a single product, with its falling apart at kT/h). They're forward rates, in the limit of high pressure, with any complex in a steady state. An error of 10 kJ/mol changes one eightfold at 300 °C. The shared entropies' error can be tenfold too, and isn't in the spread."}, "known_errors": ["Against measurements on small molecules, ωB97M-V missed three of our five marks. Its reaction enthalpies are off by 7 kJ/mol on average (8%) in 27 cases with no transition metal, which passed, and by 20 (24%) in 14 with one, which missed. Its 16 rates of abstraction are off threefold on average, which passed. Its 12 other rates are off twentyfold, and their changes between like cases by 106%, which missed. The worst are its only two of transition metals: Ti(NMe2)4 with NH3 is ten million times too slow, for no known reason, and Fe(CO)4 with H2, which changes spin, 20,000 times too fast. Its 20 activation energies are off by 7 kJ/mol (42%), which missed. In that order CCSD(T), which lacks that Ti case, is off by 6%, 16%, elevenfold, eightfold and 21%. Four more cases have no calculated rate. Nearly all the rates are of silanes and germanes, and none is of Mo, W, Ru, Rh or Ir, nor of an exchange between centres, a silylation, an addition to an oxo or a transfer of O.", "In 47 random cases with a rate, most of them small, a separate search from other random starts gave one over ten times higher in 1 (2%), by 300,000 times, and over ten times lower in 2.", "DFT refines only the potential's lowest saddle for a stage, unless that fails. "], "molecules": {"Rh(EtCp)(chd)": {"spin": "singlet", "reacting_bonds": ["Rh–C 2.21 Å, order 0.38; summed over that group's 5 donor atoms, 1.84"], "charges_e": ["Rh +0.33"], "dipole_D": 0.2, "symmetry_number": 1}, "HI": {"spin": "singlet", "reacting_bonds": ["H–I 1.61 Å, order 0.99"], "dipole_D": 0.51, "symmetry_number": 1}, "Rh(chd)I": {"spin": "singlet", "reacting_bonds": ["Rh–I 2.54 Å, order 0.95"], "charges_e": ["Rh +0.26"], "dipole_D": 5.91, "symmetry_number": 1}, "EtCpH": {"spin": "singlet", "reacting_bonds": ["H–C 1.11 Å, order 0.92"], "dipole_D": 0.76, "symmetry_number": 1}}, "reaction_enthalpy_at_298_K_kJ_mol": {"ωB97M-V": 63.5, "PW6B95-D3(BJ)": 57.8, "PBE0-D3(BJ)": 54.1, "r²SCAN-D4": 54.8, "range": "9.4 kJ/mol, 16% of their mean size", "signs": "agree"}, "of_which_zero_point_kJ_mol": 10.1, "reaction_entropy_at_298_K_J_mol_K": 52.1, "ωB97M-V_reaction_free_energy_at_1_bar_kJ_mol": {"100 °C": 44.1, "200 °C": 39.2, "300 °C": 34.6, "400 °C": 30.1}, "paths": [{"whole_spin": "singlet", "tries": 268, "path": "The lowest found. A lower one may exist.", "stages": [{"saddle_between": "the reactants' complex and the products' complex, by descents on the potential, whose saddle is like this one", "imaginary_mode_cm-1": "931i", "enthalpy_over_the_free_reactants_at_298_K_kJ_mol": {"ωB97M-V": 55.7, "PW6B95-D3(BJ)": 44.9, "PBE0-D3(BJ)": 31.9, "r²SCAN-D4": 26.5, "range": "29.2 kJ/mol, 73% of their mean size", "signs": "agree"}, "of_which_zero_point_kJ_mol": 0.3, "entropy_at_298_K_J_mol_K": -151.9, "parting": ["Rh–C 2.21 Å, order 0.40; summed over that group's 5 donor atoms, 1.70", "H–I 2.10 Å, order 0.46"], "forming": ["Rh–I 3.90 Å, order 0.06", "H–C 1.37 Å, order 0.43"], "charge_on_the_first_reactants_atoms_e": 0.41, "structure_Å": "Rh 0.00 0.00 0.00; C -1.54 -2.78 2.38; H -1.56 -3.84 2.65; H -2.27 -2.25 3.02; H -1.88 -2.69 1.33; C -0.13 -2.21 2.54; H 0.60 -2.79 1.95; H 0.20 -2.30 3.59; C 0.01 -0.77 2.15; C 1.31 -0.13 1.88; H 2.21 -0.43 2.42; C 1.01 1.27 1.57; H 1.75 2.04 1.36; C -0.38 1.45 1.62; H -0.91 2.38 1.44; C -1.00 0.19 2.00; H -2.07 0.03 2.12; C 0.50 -0.80 -1.89; H 1.54 -1.10 -2.04; C 0.10 0.57 -2.01; H 0.79 1.35 -2.34; C -1.21 0.82 -1.48; H -1.49 1.87 -1.35; C -2.37 -0.12 -1.78; H -2.75 0.09 -2.80; H -3.20 0.11 -1.09; C -1.92 -1.58 -1.63; H -2.51 -2.09 -0.85; H -2.09 -2.15 -2.56; C -0.45 -1.65 -1.26; H -0.07 -2.62 -0.93; I 3.10 -2.36 0.13; H 1.83 -0.84 0.83"}], "lowest_complexes_found": [{"what": "the products' complex", "enthalpy_over_the_free_reactants_at_298_K_kJ_mol": {"ωB97M-V": -47.6, "PW6B95-D3(BJ)": -49.6, "PBE0-D3(BJ)": -57.0, "r²SCAN-D4": -58.1, "range": "10.5 kJ/mol, 20% of their mean size", "signs": "agree"}, "entropy_at_298_K_J_mol_K": -162.3, "parting": ["Rh–C 2.14 Å, order 0.49; summed over that group's 5 donor atoms, 1.98", "H–I 2.73 Å, order 0.00"], "forming": ["Rh–I 2.67 Å, order 0.76", "H–C 1.10 Å, order 0.94"], "charge_on_the_first_reactants_atoms_e": 0.27}]}], "rates": {"°C": [100, 200, 300, 400], "log10_rate_constant_cm3_per_molecule_and_s": {"ωB97M-V": [-22.2, -20.4, -19.3, -18.4], "PW6B95-D3(BJ)": [-20.7, -19.3, -18.3, -17.6], "PBE0-D3(BJ)": [-18.9, -17.8, -17.1, -16.6], "r²SCAN-D4": [-18.1, -17.2, -16.6, -16.2], "range": [4.1, 3.2, 2.7, 2.2]}, "ωB97M-V_log10_chance_per_collision": [-12.6, -10.9, -9.7, -8.9], "ωB97M-V_limited_at_300_°C_by": "a saddle", "ωB97M-V_tunnelling_factor_at_the_highest_saddle": [1.0, 1.0, 1.0, 1.0]}, "run_times": ["search over shapes, conformers and spins, with the learned potential OrbMol-v2 (31 atoms): 333 s on 16 vCPUs (AMD EPYC).", "ωB97X-D3(BJ) relaxations and vibrations, and single points in four functionals, in PySCF (31 atoms): 4,658 s on 16 vCPUs (AMD EPYC).", "search over shapes, conformers and spins, with the learned potential OrbMol-v2, 3 runs (2 to 17 atoms): 7 to 46 s each on 4 vCPUs (AMD EPYC, Intel Xeon).", "ωB97X-D3(BJ) relaxations and vibrations, and single points in four functionals, in PySCF, 2 runs (2 to 17 atoms): 11 to 633 s each on 4 vCPUs (AMD EPYC).", "ωB97X-D3(BJ) relaxations and vibrations, and single points in four functionals, in PySCF (16 atoms): 1,387 s on 8 vCPUs (AMD EPYC).", "search for a reaction's path, with the learned potential OrbMol-v2, 2 runs (33 atoms): 2,365 to 4,251 s each on 16 vCPUs (AMD EPYC).", "ωB97X-D3(BJ) saddle search and vibrations, and single points in four functionals, in PySCF (33 atoms): 3,790 s on 16 vCPUs (AMD EPYC).", "ωB97X-D3(BJ) relaxation of a complex, its vibrations, and single points in four functionals, in PySCF (33 atoms): 7,721 s on 16 vCPUs (AMD EPYC)."]}